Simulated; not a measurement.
{"property": "nucleation of a metal on a surface: a small cluster, flat against heaped", "metal": "Ag", "atoms": 4, "substrate": "Pt(111)", "series": ["Ag clusters on Pt(111), by the number of atoms", "Clusters of 4 atoms on Pt(111), by the metal", "Clusters of 4 Ag atoms, by the substrate"], "slab": "The slab was cut from the bulk crystal, and its lowest 32 atoms are held. Its cell has 64 atoms.", "method": "Plane-wave PAW DFT, with a dipole correction, a 3×3 k-mesh and 0.15 eV of Gaussian smearing, from which the energies are extrapolated to none. r²SCAN+rVV10 (cutoff 570 eV) chose the structures. RPBE (420 eV) and PBEsol (420 eV) relaxed those again wherever they give a value, with no wider search. Each of these has its own lattice constant. In the DFT code each final energy had a search for lower electronic states with collinear spins, which doesn't try every magnetic order. There is no spin–orbit, zero-point or thermal term, and no vibrations were calculated. The free atom is in each method's lowest state, which needn't be the real atom's.", "search": "The learned potentials PET-MAD-S v1.6.0 and PET-OMat-S v1.0.0 (with D3) relaxed 200 random, grown and altered starts, and any that split or came within 4.3 Å of its periodic image was dropped. r²SCAN+rVV10 at 450 eV on a 2×2 k-mesh shifted off Γ began to relax 17 of their low structures, and went on with 8, of which 3 had the full settings. A potential also chose some of the relaxations' steps, but every structure here ends on DFT's own forces (at most 0.06 eV/Å, or 0.08 in the other relaxed methods).", "definitions": "A cluster is heaped if an atom sits on top of others, or stands over 1.2 Å above one and clearly further from the slab, so an upright one counts. Any other is called flat, and can be tilted, puckered or even three-dimensional. Either may be a saddle. One under which a bond of the slab has parted counts apart, as reacted. Reactions, alloying and defects weren't searched for. But for their difference, the energies are of the lower of flat and heaped, and a positive binding is a gain.", "known_errors": "This method missed our own marks against measurements. In r²SCAN+rVV10, dimers' binding on metals had a median error of 47% (0.09 eV; always guessing the measured median gives 34%), too strong in 6 of 14, with the right sign in 10 of 11 changes over 0.1 eV. Lone atoms' binding, nearly all on metals, had a median error of 26% (0.53 eV; always guessing the measured median gives 15%), too strong in 21 of 26, with the right sign in 48 of 62 changes over 0.1 eV. Whether the flat cluster of six is the lower gave the observed wetting in 50 of 59 pairs, and wrongly said 'wets' in 9 and 'does not wet' in 0, while guessing that metals alone are wetted gets 50. No nitride, silica or passivated face was among these. A search of twice the effort from another seed, on 25 random pairs of this sort, ended over 0.1 eV lower for 8 of 129 structures and as much higher for 1 (by at most 1.2 eV, or 11% of that one's binding against free atoms). It found 6 forms that the first hadn't, and missed 3. With a denser mesh (and a metal one layer thicker) or a wider sheet, the binding per atom of 12 clusters of four against free atoms moved by at most 0.09 eV (2%). Heaped less flat moved by at most 0.11 eV (10% of its mean size), but for one case whose new search missed the lowest heap, by 2.0 eV.", "doubts": ["Some of these results are doubtful; see the notes after them."], "energies_eV": {"heaped less flat, for the whole cluster (positive if flat is lower)": {"r²SCAN+rVV10": 0.8, "RPBE": 0.4, "PBEsol": 0.69}, "binding per atom, against lone adatoms": {"r²SCAN+rVV10": 0.11, "RPBE": 0.02, "PBEsol": 0.15}, "binding of the last atom, against a lone adatom": {"r²SCAN+rVV10": 0.2, "RPBE": 0.03, "PBEsol": 0.24}, "energy per atom over the bulk metal": {"r²SCAN+rVV10": -0.01, "RPBE": -0.11, "PBEsol": 0.05}, "binding per atom, against free atoms": {"r²SCAN+rVV10": 3.18, "RPBE": 2.13, "PBEsol": 3.04}, "binding against two clusters, of 2 and 2 atoms": {"r²SCAN+rVV10": 0.38, "RPBE": 0.12, "PBEsol": 0.44}}, "agreement_on_the_sign": {"heaped less flat, for the whole cluster (positive if flat is lower)": "all 3 methods agree", "binding per atom, against lone adatoms": "too close to tell, as a value is within 0.04 eV of zero"}, "structures_in_r²SCAN+rVV10": {"surface_cell_ang": [[11.1, 0.0], [5.55, 9.62]], "flat": {"shape": "planar", "raised_atoms": 0, "distances_between_neighbours_ang": [2.83, 2.83, 2.83, 2.83, 2.84], "each_atom's_nearest_in_the_slab_ang": ["Pt 2.74, Pt 2.77, Pt 2.79", "Pt 2.74, Pt 2.77, Pt 2.79", "Pt 2.72, Pt 2.75, Pt 2.75", "Pt 2.73, Pt 2.73, Pt 2.78"], "heights_over_the_clean_slab's_highest_atom_but_H_ang": [2.23, 2.23, 2.21, 2.21], "largest_move_of_a_slab_atom_but_H_ang": 0.08, "bader_charge_e": 0.79, "atoms'_Hirshfeld_moments_muB": [0.0, 0.0, 0.0, 0.0], "moment_of_the_cell_muB": 0.0, "work_function_eV": 4.48, "binding_within_the_cluster_lifted_off_and_frozen_eV": 4.77, "binding_of_that_frozen_cluster_to_the_slab_eV": 7.94, "distance_to_its_periodic_image_ang": 7.3, "atoms_from_its_middle_ang": ["Ag -0.71 -1.23 0.01", "Ag 0.71 1.23 0.01", "Ag 2.12 -1.23 -0.01", "Ag -2.12 1.22 -0.01"], "nearest_slab_atoms_ang": ["Pt 3.53 -2.04 -2.20", "Pt -2.09 2.86 -2.20", "Pt -3.52 0.38 -2.20", "Pt -2.12 -2.05 -2.19", "Pt 0.71 2.86 -2.19", "Pt 2.15 0.43 -2.21", "Pt 0.70 -2.08 -2.21", "Pt -0.70 0.40 -2.26"]}, "heaped": {"shape": "three-dimensional", "raised_atoms": 1, "distances_between_neighbours_ang": [2.71, 2.71, 2.71, 2.86, 2.86, 2.86], "each_atom's_nearest_in_the_slab_ang": ["Pt 2.71, Pt 2.79, Pt 2.79", "Pt 2.71, Pt 2.79, Pt 2.79", "Pt 2.71, Pt 2.79, Pt 2.79", "Pt 4.69"], "heights_over_the_clean_slab's_highest_atom_but_H_ang": [2.22, 2.22, 2.22, 4.37], "largest_move_of_a_slab_atom_but_H_ang": 0.07, "bader_charge_e": 0.68, "atoms'_Hirshfeld_moments_muB": [0.0, 0.0, 0.0, 0.0], "moment_of_the_cell_muB": 0.0, "work_function_eV": 4.45, "binding_within_the_cluster_lifted_off_and_frozen_eV": 4.16, "binding_of_that_frozen_cluster_to_the_slab_eV": 7.75, "distance_to_its_periodic_image_ang": 8.2, "atoms_from_its_middle_ang": ["Ag -1.43 -0.83 -0.54", "Ag 1.43 -0.83 -0.54", "Ag 0.00 1.65 -0.54", "Ag 0.00 0.00 1.61"], "nearest_slab_atoms_ang": ["Pt -2.82 -1.63 -2.72", "Pt 2.82 -1.63 -2.72", "Pt 0.00 3.26 -2.72", "Pt -1.44 0.83 -2.78", "Pt 0.00 -1.66 -2.78", "Pt 1.44 0.83 -2.78"]}}, "lone_adatom": {"binding_against_the_free_atom_eV": {"r²SCAN+rVV10": 3.06, "RPBE": 2.11, "PBEsol": 2.89}, "in_r²SCAN+rVV10": {"each_atom's_nearest_in_the_slab_ang": ["Pt 2.70, Pt 2.70, Pt 2.70"], "heights_over_the_clean_slab's_highest_atom_but_H_ang": [2.13], "largest_move_of_a_slab_atom_but_H_ang": 0.06, "bader_charge_e": 0.33, "atoms'_Hirshfeld_moments_muB": [0.0], "moment_of_the_cell_muB": 0.0, "work_function_eV": 5.09}}, "free_atom's_unpaired_electrons": {"r²SCAN+rVV10": 1.0, "RPBE": 1.0, "PBEsol": 1.0}, "bulk_metal_cohesive_energy_eV": {"r²SCAN+rVV10": 3.17, "RPBE": 2.02, "PBEsol": 3.09}, "clean_slab_in_r²SCAN+rVV10": {"work_function_eV": 5.83}, "other_runs": "Those of the lone adatom, the clean slab and the other references are in this pair's record of two atoms, and each smaller cluster's in its own.", "notes_on_the_results": {"doubts": ["The program questioned the state or energy of the lone adatom in r²SCAN+rVV10 (unconfirmed_nonmagnetic_state), the flat cluster of 3 in r²SCAN+rVV10 (unconfirmed_nonmagnetic_state), the flat cluster in r²SCAN+rVV10 (unconfirmed_nonmagnetic_state), the heaped cluster in r²SCAN+rVV10 (unconfirmed_nonmagnetic_state) and the clean slab in r²SCAN+rVV10 (unconfirmed_nonmagnetic_state)."]}, "run_times": ["search for a cluster's structures on the learned potential PET-MAD-S v1.6.0 (68 atoms): 234 s on 8 vCPUs (AMD EPYC).", "search for a cluster's structures on the learned potential PET-OMat-S v1.0.0 (68 atoms): 157 s on 8 vCPUs (AMD EPYC).", "r²SCAN+rVV10 points of a first look at a cluster (first steps chosen on PET-MAD-S v1.6.0, corrected to them), in the DFT code, 8 runs (68 atoms): 93 to 270 s each on 8 vCPUs (AMD EPYC 9755, Intel Xeon).", "r²SCAN+rVV10 points of a first look at a cluster (first steps chosen on PET-OMat-S v1.0.0, corrected to them), in the DFT code, 9 runs (68 atoms): 90 to 222 s each on 8 vCPUs (AMD EPYC 9755, Intel Xeon).", "r²SCAN+rVV10 points that relax a cluster (first steps chosen on PET-OMat-S v1.0.0, corrected to them), in the DFT code, 4 runs (68 atoms): 69 to 120 s each on 8 vCPUs (AMD EPYC 9755).", "r²SCAN+rVV10 points that relax a cluster, with the search for lower states (first steps chosen on PET-MAD-S v1.6.0, corrected to them), in the DFT code (68 atoms): 2,409 s on 16 vCPUs (Intel Xeon).", "r²SCAN+rVV10 points that relax a cluster, with the search for lower states (first steps chosen on PET-OMat-S v1.0.0, corrected to them), in the DFT code, 2 runs (68 atoms): 2,409 to 2,565 s each on 16 vCPUs (Intel Xeon, Intel Xeon 6975P-C).", "RPBE points that relax a cluster, with the search for lower states (first steps chosen on PET-MAD-S v1.6.0, corrected to them), in the DFT code (68 atoms): 493 s on 16 vCPUs (Intel Xeon 6975P-C).", "PBEsol points that relax a cluster, with the search for lower states (first steps chosen on PET-MAD-S v1.6.0, corrected to them), in the DFT code (68 atoms): 880 s on 16 vCPUs (Intel Xeon).", "r²SCAN+rVV10 single points of a cluster lifted off its slab, with the search for lower states, in the DFT code, 2 runs (4 atoms): 184 to 186 s each on 8 vCPUs (Intel Xeon).", "RPBE points that relax a cluster, with the search for lower states (first steps chosen on PET-OMat-S v1.0.0, corrected to them), in the DFT code (68 atoms): 514 s on 16 vCPUs (Intel Xeon).", "PBEsol points that relax a cluster, with the search for lower states (first steps chosen on PET-OMat-S v1.0.0, corrected to them), in the DFT code (68 atoms): 357 s on 16 vCPUs (AMD EPYC)."]}